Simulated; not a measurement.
{"formula": "Y3In4Ge", "space_group": "I4/mcm", "property": "Bader charges", "method": {"name": "r²SCAN, with Bader's analysis of the density", "program": "our DFT code", "known_error": "In our tests on over 100 crystals, our DFT code's and VASP's mean charges of an element differed by 0.01 e in the median, and by about 0.3 e at most, in perchlorates, where our DFT code's match a calculation with all the electrons."}, "notes": ["A Bader charge is not an oxidation state: in a salt it's usually smaller, and in an alloy it also counts how the atoms share the space.", "Our own script averages the atoms' charges, and gives any maximum of the density on a bond between two like atoms of a non-metal or metalloid to those atoms.", "Electrons between the atoms, as in an electride, count as an atom's unless the density has a maximum there."], "structure": {"cell": {"a": 8.309, "c": 11.534}, "sites": [["Y", "4a", 0, 0, 0.25], ["Y", "8h", 0.1628, 0.6628, 0], ["In", "16l", 0.144, 0.644, 0.3219], ["Ge", "4c", 0, 0, 0]], "relaxed_in": "r²SCAN", "starting_structure": "a guess, made by putting other elements into another crystal's structure, and relaxing or resizing it with learned potentials"}, "values": {"mean_charges_e": {"Y": 1.56, "In": -0.79, "Ge": -1.51}, "mean_basin_volumes_Å3": {"Y": 17.4, "In": 28.9, "Ge": 31.4}}, "ground_state": {"method": "r²SCAN", "program": "our DFT code", "energy_above_hull_meV_per_atom": 42, "magnetic_order": "none"}, "run_times": {"this_property": ["Our DFT code, r²SCAN single point with Bader charges (16 atoms, 6×6×6 k-mesh): 31 s on 4 vCPUs (AMD EPYC)."]}}